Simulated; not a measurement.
{"material": "I4₁/amd SrCu₂O₂(100) on C2/c SnNb₂O₆(100)", "family": "junctions of semiconductors and insulators", "design": {"substrate": "SnNb2O6", "film": "SrCu2O2", "fit": 1}, "method": "One abrupt interface between two stoichiometric slabs in vacuum, at 0 K, with the film strained to the substrate. Indices are on the axes of each space group's standard setting. Each crystal was relaxed beforehand in r²SCAN+rVV10 in VASP. The learned potential PET-MAD ranked its faces and endings, and with D3 chose the arrangement, and but for magnetic metals and some other magnets set the film's thinning and inner displacements and each slab's far face, which DFT holds as they are. r²SCAN+rVV10 in our DFT code (PAW, 480 eV, dipole correction) relaxed up to 6 Å on each side of the interface, and the same atoms of each slab alone, for up to three pairs of endings. The values are those of the pair with the highest work of separation less the cost of its two cuts, which is the potential's less what the bare slabs gain in DFT. Band edges are those of the unstrained bulk crystals in HSE06, plus any spin–orbit shift from r²SCAN in VASP, lined up by the atoms' potentials in each slab's middle, and followed to the interface along any field there.", "check_against_measurements": {"summary": "The valence offsets were compared with published measurements on 103 pairs, whatever face was measured, and the conduction offsets on 40, many of them derived from measured gaps. They were 0.91 and 0.93 eV off (root mean square). Half of the valence offsets were within 0.38 eV, but 19 missed by over 1 eV, and the worst by 3.9 eV. Sorted afterwards, those with a face that is said to be made neutral by a partly filled plane, or with a warning of a field, did no better than predicting no change, and those with a gap of over 6 eV were about 1.2 eV off. The work and the dipole are unchecked. About a fifth of the library was added after this comparison: most of its magnets, ordered alloys and semimetals, every crystal of over 24 atoms, and those with Pr, Nd or a noble gas.", "properties": {"valence offset": {"bar": "missed, with a mean error in a change of 0.92 eV, against a bar of 0.35 and 1.76 for predicting no change", "least_change_taken_as_resolved": "0.95 eV"}, "conduction offset": {"bar": "missed, with a mean error in a change of 0.70 eV, against a bar of 0.35 and 1.42 for predicting no change", "least_change_taken_as_resolved": "0.95 eV"}}}, "known_limit": "Our DFT code often warns that a k-mesh, which is shifted off Γ, lacks the crystal's symmetry. For 107 bulk crystals with that warning, the HSE06 gaps were within 0.1 eV of VASP's. Its effect on the slabs is untested.", "warnings": ["Nothing tests how far the two crystals would react in time, or whether this interface could be grown. Other faces, endings or oxygen contents can give very different values."], "caution": "Some of these results are doubtful; see the notes after them.", "substrate": {"formula": "SnNb2O6", "space_group": "C2/c", "lattice_lengths_A": [17.081, 4.876, 5.55], "face": "(100)", "cells_in_the_ending": 1, "outer_planes_before_relaxing": "Sn, O₂ at 1.2 Å, O₂ at 2.4 Å, Nb₂ at 2.9 Å (the cut goes through a plane of Sn₂, and leaves it partly filled, with Sn)", "on_the_relaxed_bare_face": "each element's outermost atom lies at a depth of 0.0 Å for Sn, 0.8 Å for O and 2.4 Å for Nb", "hse06_gap_eV": 2.48, "r2scan_rvv10_gap_without_spin_orbit_coupling_eV": 1.91, "spin_orbit_coupling_included": true, "bare_ionisation_energy_eV": 5.57, "bare_electron_affinity_eV": 3.09}, "film": {"formula": "SrCu2O2", "space_group": "I4_1/amd", "lattice_lengths_A": [5.418, 5.418, 9.833], "face": "(100)", "cells_in_the_ending": 1, "outer_planes_before_relaxing": "Cu, Sr₂Cu₂O₄ at 1.4 Å, Cu₂ at 2.7 Å (the cut goes through a plane of Cu₂, and leaves it partly filled, with Cu)", "on_the_relaxed_bare_face": "each element's outermost atom lies at a depth of 0.0 Å for Cu, 0.4 Å for O and 0.6 Å for Sr", "note": "The lattice lengths are the unstrained crystal's, and the bare levels the strained film's.", "hse06_gap_eV": 3.09, "r2scan_rvv10_gap_without_spin_orbit_coupling_eV": 2.03, "spin_orbit_coupling_included": true, "bare_ionisation_energy_eV": 4.77, "bare_electron_affinity_eV": 1.68}, "fit": "1 cell of SrCu₂O₂(100) on 2 of SnNb₂O₆(100), with [010] along [001], in 54.1 Å² and 178 atoms; the film is strained by +2.4% and −0.8% in the plane and +0.1% along its normal", "values": {"valence_offset_eV": 0.73, "conduction_offset_eV": 1.34, "work_of_separation_J_per_m2": 0.87, "shortest_distance_across_A": 1.89, "interface_dipole_eV": -0.07, "alignment": "staggered (type II), with the lower conduction edge in SnNb₂O₆ and the higher valence edge in SrCu₂O₂"}, "standard_errors": {}, "definitions": {"valence_offset_eV": "The film's valence edge less the substrate's.", "conduction_offset_eV": "The film's conduction edge less the substrate's.", "work_of_separation_J_per_m2": "The energy to part the interface into two relaxed slabs, with the film still strained.", "shortest_distance_across_A": "The shortest distance between an atom of the substrate and one of the film.", "interface_dipole_eV": "How far joining raises the film's levels against the substrate's, from where a common vacuum level puts them."}, "search": ["the learned potential PET-MAD, with D3's dispersion, relaxed 32 placings, and has a work of separation of 0.97 J/m² for this one", "SnNb₂O₆ ends, before relaxing and in one cell of its face, in Sn, O₂ at 1.2 Å, O₂ at 2.4 Å, Nb₂ at 2.9 Å (the cut goes through a plane of Sn₂, and leaves it partly filled, with Sn)", "SrCu₂O₂ ends, before relaxing and in one cell of its face, in Cu, Sr₂Cu₂O₄ at 1.4 Å, Cu₂ at 2.7 Å (the cut goes through a plane of Cu₂, and leaves it partly filled, with Cu)"], "other_endings": [], "bonding": "shortest distance across 1.89 Å (Cu–O, the film's atom first); contacts within 1.17 times their covalent radii and 0.7 Å of both atoms' shortest: Cu–O 1.8 per nm² at 1.89 Å, O–Sn 1.8 per nm² at 2.14 Å, Sr–O 3.7 per nm² at 2.56–2.92 Å, Sr–Sn 1.8 per nm² at 3.08 Å", "structure": {"cell_A": [[0.0, 5.55, 0.0], [-9.753, 0.0, 0.0], [0.0, 0.0, 57.6]], "symbols": "Sn O O O O Nb Nb O O O O Nb Nb O O O O Sn Sn O O O O Nb Nb O O O O Nb Nb O O O O Sn Sn O O O O Nb Nb O O O O Nb Nb O O O O Sn Sn O O O O Nb Nb O O O O Nb Nb O O O O Sn Sn O O O O Nb Nb O O O O Nb Nb O O O O Sn Sn O O O O Nb Nb O O O O Nb Nb O O O O Sn Cu Sr Sr Cu Cu O O O O Cu Cu Sr Sr Cu Cu O O O O Cu Cu Sr Sr Cu Cu O O O O Cu Cu Sr Sr Cu Cu O O O O Cu Cu Sr Sr Cu Cu O O O O Cu Cu Sr Sr Cu Cu O O O O Cu Cu Sr Sr Cu Cu O O O O Cu", "substrate_atoms": 108, "positions_from_the_learned_potential_A": [[-3.87, 0.71, 6.89], [-2.9, 4.57, 7.66], [-2.26, 1.7, 7.78], [-4.77, 2.81, 8.83], [-0.08, 0.15, 8.74], [-3.61, 4.15, 9.29], [-1.34, 1.46, 9.33], [-2.69, 0.39, 10.22], [-2.16, 3.18, 10.19], [-4.62, 4.39, 11.2], [-0.28, 1.6, 11.25], [-3.71, 0.62, 12.1], [-1.17, 3.4, 12.1], [-2.64, 2.05, 12.56], [-2.24, 4.83, 12.56], [-4.49, 0.19, 13.75], [-0.39, 2.97, 13.75], [-1.14, 1.09, 14.99], [-3.74, 3.86, 14.99], [-0.39, 4.76, 16.23], [-4.49, 1.98, 16.23], [-2.24, 2.9, 17.43], [-2.64, 0.12, 17.43], [-1.17, 4.33, 17.88], [-3.71, 1.55, 17.88], [-0.31, 0.59, 18.73], [-4.57, 3.37, 18.73], [-2.13, 4.51, 19.79], [-2.75, 1.73, 19.79], [-1.27, 0.77, 20.64], [-3.61, 3.55, 20.64], [-0.2, 2.2, 21.09], [-4.67, 4.98, 21.09], [-2.05, 0.34, 22.29], [-2.83, 3.12, 22.29], [-3.58, 1.24, 23.53], [-1.3, 4.01, 23.53], [-2.83, 4.91, 24.77], [-2.05, 2.13, 24.77], [-4.67, 3.05, 25.96], [-0.2, 0.27, 25.96], [-3.59, 4.46, 26.42], [-1.26, 1.73, 26.41], [-2.72, 0.74, 27.32], [-2.12, 3.5, 27.27], [-4.58, 4.69, 28.32], [-0.33, 1.87, 28.38], [-3.72, 0.95, 29.14], [-1.03, 3.63, 29.19], [-2.69, 2.4, 29.69], [-2.27, 5.01, 29.66], [-4.35, 0.49, 30.87], [-0.31, 3.3, 30.87], [-3.45, 4.02, 31.26], [-8.75, 0.71, 6.89], [-7.78, 4.57, 7.66], [-7.14, 1.7, 7.78], [-9.64, 2.81, 8.83], [-4.96, 0.15, 8.74], [-8.49, 4.15, 9.29], [-6.22, 1.46, 9.33], [-7.57, 0.39, 10.22], [-7.04, 3.18, 10.19], [-9.5, 4.39, 11.2], [-5.16, 1.6, 11.25], [-8.58, 0.62, 12.1], [-6.05, 3.4, 12.1], [-7.52, 2.05, 12.56], [-7.11, 4.83, 12.56], [-9.37, 0.19, 13.75], [-5.26, 2.97, 13.75], [-6.02, 1.09, 14.99], [-8.61, 3.86, 14.99], [-5.26, 4.76, 16.23], [-9.37, 1.98, 16.23], [-7.11, 2.9, 17.43], [-7.52, 0.12, 17.43], [-6.05, 4.33, 17.88], [-8.58, 1.55, 17.88], [-5.18, 0.59, 18.73], [-9.45, 3.37, 18.73], [-7.01, 4.51, 19.79], [-7.62, 1.73, 19.79], [-6.14, 0.77, 20.64], [-8.48, 3.55, 20.64], [-5.08, 2.2, 21.09], [-9.55, 4.98, 21.09], [-6.93, 0.34, 22.29], [-7.7, 3.12, 22.29], [-8.46, 1.24, 23.53], [-6.17, 4.01, 23.53], [-7.7, 4.91, 24.77], [-6.93, 2.13, 24.77], [-9.55, 3.05, 25.96], [-5.08, 0.27, 25.96], [-8.49, 4.51, 26.4], [-6.16, 1.69, 26.41], [-7.63, 0.76, 27.29], [-7.02, 3.52, 27.24], [-9.43, 4.68, 28.37], [-5.19, 1.88, 28.32], [-8.56, 0.95, 29.26], [-6.08, 3.72, 29.11], [-7.57, 2.43, 29.61], [-7.1, 5.18, 29.64], [-9.21, 0.5, 30.98], [-5.26, 3.31, 30.71], [-8.38, 4.31, 31.89], [-4.51, 1.54, 50.71], [-2.74, 4.32, 50.11], [-0.2, 1.6, 50.12], [-6.39, 2.93, 50.15], [-6.39, 0.14, 50.15], [-2.68, 1.53, 50.24], [-0.39, 4.23, 50.11], [-5.21, 4.31, 49.97], [-7.55, 1.54, 49.98], [-8.88, 4.32, 48.83], [-3.53, 1.55, 48.54], [-7.51, 1.54, 47.44], [-5.13, 4.33, 47.41], [-1.44, 0.17, 47.44], [-1.45, 2.94, 47.44], [-7.59, 4.38, 47.51], [-5.03, 1.53, 47.4], [-0.23, 1.55, 47.41], [-2.66, 4.33, 47.43], [-3.88, 1.58, 46.01], [-8.75, 4.33, 46.1], [-2.62, 4.33, 44.71], [-0.18, 1.57, 44.71], [-6.28, 2.95, 44.71], [-6.27, 0.18, 44.71], [-2.61, 1.65, 44.71], [-0.19, 4.25, 44.71], [-5.07, 4.34, 44.71], [-7.48, 1.56, 44.71], [-8.72, 4.34, 43.35], [-3.84, 1.56, 43.35], [-7.49, 1.55, 42.0], [-5.06, 4.35, 42.0], [-1.4, 0.18, 42.0], [-1.39, 2.95, 42.0], [-7.49, 4.43, 42.0], [-5.06, 1.47, 42.0], [-0.19, 1.56, 42.0], [-2.61, 4.33, 42.0], [-3.84, 1.56, 40.64], [-8.71, 4.34, 40.64], [-2.62, 4.33, 39.29], [-0.18, 1.57, 39.28], [-6.28, 2.95, 39.29], [-6.27, 0.18, 39.29], [-2.61, 1.65, 39.29], [-0.19, 4.25, 39.29], [-5.07, 4.34, 39.29], [-7.48, 1.56, 39.29], [-8.79, 4.32, 37.86], [-3.84, 1.57, 37.92], [-7.56, 1.57, 36.39], [-5.14, 4.34, 36.58], [-1.35, 0.16, 36.66], [-1.35, 2.94, 36.66], [-7.62, 4.34, 36.45], [-5.06, 1.51, 36.56], [-0.19, 1.55, 36.76], [-2.58, 4.33, 36.7], [-3.86, 1.54, 35.17], [-8.81, 4.39, 35.05], [-2.49, 4.29, 34.21], [-0.11, 1.59, 33.12], [-6.19, 2.9, 33.78], [-6.18, 0.16, 33.79], [-2.54, 1.55, 33.88], [-0.07, 4.47, 33.51], [-5.01, 4.3, 34.08], [-7.44, 1.52, 33.88], [-3.71, 1.2, 32.49]], "relaxed_positions_A": [[-3.87, 0.71, 6.89], [-2.9, 4.57, 7.66], [-2.26, 1.7, 7.78], [-4.77, 2.81, 8.83], [-0.08, 0.15, 8.74], [-3.61, 4.15, 9.29], [-1.34, 1.46, 9.33], [-2.69, 0.39, 10.22], [-2.16, 3.18, 10.19], [-4.62, 4.39, 11.2], [-0.28, 1.6, 11.25], [-3.71, 0.62, 12.1], [-1.17, 3.4, 12.1], [-2.64, 2.05, 12.56], [-2.24, 4.83, 12.56], [-4.49, 0.19, 13.75], [-0.39, 2.97, 13.75], [-1.14, 1.09, 14.99], [-3.74, 3.86, 14.99], [-0.39, 4.76, 16.23], [-4.49, 1.98, 16.23], [-2.24, 2.9, 17.43], [-2.64, 0.12, 17.43], [-1.17, 4.33, 17.88], [-3.71, 1.55, 17.88], [-0.31, 0.59, 18.73], [-4.57, 3.37, 18.73], [-2.13, 4.51, 19.79], [-2.75, 1.73, 19.79], [-1.27, 0.77, 20.64], [-3.61, 3.55, 20.64], [-0.2, 2.2, 21.09], [-4.67, 4.98, 21.09], [-2.05, 0.34, 22.29], [-2.83, 3.12, 22.29], [-3.58, 1.24, 23.53], [-1.3, 4.01, 23.53], [-2.83, 4.91, 24.77], [-2.05, 2.13, 24.77], [-4.67, 3.05, 25.96], [-0.2, 0.27, 25.96], [-3.6, 4.45, 26.43], [-1.27, 1.72, 26.42], [-2.72, 0.73, 27.32], [-2.13, 3.5, 27.27], [-4.58, 4.67, 28.31], [-0.34, 1.87, 28.37], [-3.72, 0.93, 29.16], [-1.04, 3.61, 29.22], [-2.69, 2.37, 29.69], [-2.3, 4.99, 29.69], [-4.38, 0.48, 30.88], [-0.3, 3.29, 30.86], [-3.5, 4.02, 31.36], [-8.75, 0.71, 6.89], [-7.78, 4.57, 7.66], [-7.14, 1.7, 7.78], [-9.64, 2.81, 8.83], [-4.96, 0.15, 8.74], [-8.49, 4.15, 9.29], [-6.22, 1.46, 9.33], [-7.57, 0.39, 10.22], [-7.04, 3.18, 10.19], [-9.5, 4.39, 11.2], [-5.16, 1.6, 11.25], [-8.58, 0.62, 12.1], [-6.05, 3.4, 12.1], [-7.52, 2.05, 12.56], [-7.11, 4.83, 12.56], [-9.37, 0.19, 13.75], [-5.26, 2.97, 13.75], [-6.02, 1.09, 14.99], [-8.61, 3.86, 14.99], [-5.26, 4.76, 16.23], [-9.37, 1.98, 16.23], [-7.11, 2.9, 17.43], [-7.52, 0.12, 17.43], [-6.05, 4.33, 17.88], [-8.58, 1.55, 17.88], [-5.18, 0.59, 18.73], [-9.45, 3.37, 18.73], [-7.01, 4.51, 19.79], [-7.62, 1.73, 19.79], [-6.14, 0.77, 20.64], [-8.48, 3.55, 20.64], [-5.08, 2.2, 21.09], [-9.55, 4.98, 21.09], [-6.93, 0.34, 22.29], [-7.7, 3.12, 22.29], [-8.46, 1.24, 23.53], [-6.17, 4.01, 23.53], [-7.7, 4.91, 24.77], [-6.93, 2.13, 24.77], [-9.55, 3.05, 25.96], [-5.08, 0.27, 25.96], [-8.49, 4.5, 26.41], [-6.16, 1.68, 26.42], [-7.63, 0.75, 27.27], [-7.02, 3.52, 27.23], [-9.44, 4.68, 28.36], [-5.19, 1.87, 28.31], [-8.57, 0.92, 29.27], [-6.08, 3.69, 29.11], [-7.57, 2.41, 29.59], [-7.1, 5.16, 29.61], [-9.2, 0.5, 30.98], [-5.25, 3.28, 30.69], [-8.33, 4.31, 31.95], [-4.49, 1.52, 50.68], [-2.72, 4.31, 50.07], [-0.18, 1.59, 50.09], [-6.37, 2.92, 50.12], [-6.37, 0.13, 50.12], [-2.66, 1.52, 50.21], [-0.37, 4.21, 50.07], [-5.19, 4.3, 49.94], [-7.53, 1.53, 49.94], [-8.86, 4.31, 48.8], [-3.52, 1.53, 48.51], [-7.5, 1.53, 47.41], [-5.11, 4.32, 47.38], [-1.42, 0.15, 47.41], [-1.43, 2.93, 47.41], [-7.57, 4.37, 47.47], [-5.02, 1.51, 47.37], [-0.21, 1.54, 47.37], [-2.65, 4.32, 47.4], [-3.86, 1.56, 45.98], [-8.73, 4.31, 46.07], [-2.6, 4.32, 44.68], [-0.16, 1.56, 44.67], [-6.26, 2.94, 44.68], [-6.25, 0.16, 44.68], [-2.6, 1.64, 44.68], [-0.17, 4.23, 44.68], [-5.05, 4.33, 44.68], [-7.46, 1.54, 44.68], [-8.7, 4.33, 43.32], [-3.82, 1.55, 43.32], [-7.47, 1.54, 41.96], [-5.04, 4.34, 41.96], [-1.39, 0.16, 41.96], [-1.38, 2.94, 41.96], [-7.47, 4.41, 41.96], [-5.05, 1.46, 41.97], [-0.18, 1.55, 41.96], [-2.59, 4.32, 41.96], [-3.82, 1.55, 40.61], [-8.7, 4.33, 40.61], [-2.6, 4.32, 39.25], [-0.16, 1.56, 39.25], [-6.26, 2.94, 39.25], [-6.25, 0.16, 39.25], [-2.6, 1.64, 39.25], [-0.17, 4.23, 39.25], [-5.05, 4.33, 39.25], [-7.46, 1.54, 39.25], [-8.75, 4.3, 37.84], [-3.82, 1.56, 37.89], [-7.51, 1.55, 36.42], [-5.11, 4.33, 36.57], [-1.34, 0.16, 36.63], [-1.33, 2.94, 36.63], [-7.57, 4.32, 36.44], [-5.03, 1.51, 36.52], [-0.16, 1.55, 36.64], [-2.56, 4.32, 36.69], [-3.8, 1.54, 35.15], [-8.76, 4.38, 35.05], [-2.44, 4.31, 34.24], [-0.08, 1.57, 33.21], [-6.11, 2.85, 33.76], [-6.14, 0.14, 33.74], [-2.5, 1.55, 33.84], [-0.04, 4.47, 33.51], [-4.94, 4.28, 33.98], [-7.39, 1.5, 33.84], [-3.71, 1.19, 32.49]], "largest_force_eV_per_A": 0.03}, "notes_on_the_results": {"warnings": ["SnNb₂O₆'s bare levels, and so the dipole, are those of its partly filled plane, and may be far from a real surface's. So may the line-up, where the crystals hardly bond.", "SrCu₂O₂'s bare levels, and so the dipole, are those of its partly filled plane, and may be far from a real surface's. So may the line-up, where the crystals hardly bond."]}, "run_times": ["structure search with the learned potential PET-MAD and D3 (178 atoms): 379 s on 16 vCPUs (AMD EPYC).", "r²SCAN+rVV10 potentials and edges of a bulk crystal in our DFT code, 2 runs (10 to 18 atoms): 8 to 25 s each on 16 vCPUs (Intel Xeon).", "HSE06 band edges of a bulk crystal in our DFT code (18 atoms): 12 s on 60 vCPUs (AMD EPYC).", "HSE06 band edges of a bulk crystal in our DFT code (10 atoms): 11 s on 16 vCPUs (AMD EPYC).", "r²SCAN+rVV10 relaxation of a slab in our DFT code, 3 runs (70 to 178 atoms): 115 to 789 s each on 16 vCPUs (AMD EPYC, Intel Xeon).", "r²SCAN+rVV10 single point of a slab in our DFT code, 3 runs (70 to 178 atoms): 27 to 187 s each on 16 vCPUs (AMD EPYC, Intel Xeon)."]}